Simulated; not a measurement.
{"series": "Adsorption of SiMe3Cl on F-ended (0001) faces of semiconductors", "what_changes": "the compound", "about": "These values are gathered from the members' own records, and the series may have further members that aren't given here. A pair of members is compared in the methods that have both. The methods disagree on it if two put it in opposite orders, each by more than any stated margin, and it's otherwise too close to tell if one is within that margin. Signs are counted likewise. A percentage is null where the mean size is within the margin. Agreement between methods doesn't show that they're right.", "quantities": [{"quantity": "adsorption energy, in eV", "methods_and_checks": ["Plane-wave PAW DFT, with one adsorbate in a periodic slab's cell. A learned potential proposed the poses, r²SCAN+rVV10 relaxed the best, and the other functionals took its lowest structure, which they relaxed again on metals and left as it was elsewhere, so another form may be lower in them. Each value is for the lowest structure found in which the adsorbate stays whole, counted from the clean slab and the free adsorbate, and is negative for binding. A member that reacted in every start, or in effect in its lowest structure, is missing. Reactions weren't searched for and no barrier was calculated, so a member with no remark on a lower product may be only metastable too. Members can also differ in their cell, as each one's coverage shows, and unlike surfaces in their slab's thickness and in how fully they're ended."], "members": [{"member": "AlN(0001), with three F for every four top Al atoms", "note": "1.0 per nm²; Cl bonded to the surface's Al at 2.33 Å, with 6 Al–F bonds of the slab opened; the search also met a lower product of a reaction, at -2.11 eV in r²SCAN+rVV10; its class is unchecked against measurements", "r²SCAN+rVV10": -1.86, "rev-vdW-DF2": -1.37, "RPBE-D3": -1.52, "HSE06-D3": -2.05, "ωB97M-V": -1.68}, {"member": "GaN(0001), with three F for every four top Ga atoms", "note": "1.0 per nm²; Cl bonded to the surface's Ga at 2.35 Å, with 9 Ga–F bonds of the slab opened; the search also met a lower product of a reaction, at -2.13 eV in r²SCAN+rVV10; its class is unchecked against measurements", "r²SCAN+rVV10": -1.39, "rev-vdW-DF2": -1.06, "RPBE-D3": -1.24, "HSE06-D3": -1.66, "ωB97M-V": -1.28}, {"member": "fluorinated wurtzite ZnO(0001), with 5.6 bridging F per nm²", "note": "0.9 per nm²; Cl bonded to the surface's Zn at 2.49 Å, with 2 Zn–F bonds of the slab opened; the search also met a lower product of a reaction, at -1.98 eV in r²SCAN+rVV10; its class is unchecked against measurements", "r²SCAN+rVV10": -1.02, "rev-vdW-DF2": -0.82, "RPBE-D3": -0.85, "HSE06-D3": -1.05, "ωB97M-V": -0.97}], "agreement": {"margin": 0.05, "all methods": {"on_each_member's_sign": {"agree": 3, "disagree": 0}, "on_each_pair's_order": {"agree": 3, "disagree": 0}}, "rev-vdW-DF2 against r²SCAN+rVV10": {"on_each_member's_sign": {"agree": 3, "disagree": 0}, "on_each_pair's_order": {"agree": 3, "disagree": 0}, "mean_difference": 0.34, "mean_absolute_difference_as_percent_of_the_mean_size": 23.9, "mean_absolute_difference_in_changes_between_members_as_percent_of_their_mean_size": 34.5}, "RPBE-D3 against r²SCAN+rVV10": {"on_each_member's_sign": {"agree": 3, "disagree": 0}, "on_each_pair's_order": {"agree": 3, "disagree": 0}, "mean_difference": 0.22, "mean_absolute_difference_as_percent_of_the_mean_size": 15.5, "mean_absolute_difference_in_changes_between_members_as_percent_of_their_mean_size": 22.6}, "HSE06-D3 against r²SCAN+rVV10": {"on_each_member's_sign": {"agree": 3, "disagree": 0}, "on_each_pair's_order": {"agree": 3, "disagree": 0}, "mean_difference": -0.163, "mean_absolute_difference_as_percent_of_the_mean_size": 11.5, "mean_absolute_difference_in_changes_between_members_as_percent_of_their_mean_size": 28.6}, "ωB97M-V against r²SCAN+rVV10": {"on_each_member's_sign": {"agree": 3, "disagree": 0}, "on_each_pair's_order": {"agree": 3, "disagree": 0}, "mean_difference": 0.113, "mean_absolute_difference_as_percent_of_the_mean_size": 8.0, "mean_absolute_difference_in_changes_between_members_as_percent_of_their_mean_size": 15.5}}}]}